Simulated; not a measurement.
{"formula": "Ca10(AsO4)6Se", "space_group": "P-3", "property": "Bader charges", "method": {"name": "r²SCAN, with Bader's analysis of the density", "program": "our DFT code", "known_error": "In our tests on over 100 crystals, our DFT code's and VASP's mean charges of an element differed by 0.01 e in the median, and by about 0.3 e at most, in perchlorates, where our DFT code's match a calculation with all the electrons."}, "notes": ["A Bader charge is not an oxidation state: in a salt it's usually smaller, and in an alloy it also counts how the atoms share the space.", "Our own script averages the atoms' charges, and gives any maximum of the density on a bond between two like atoms of a non-metal or metalloid to those atoms.", "The remaining notes are on the crystal's structure and ground state.", "The gap in r²SCAN is typically 20 to 30% too narrow, by our tests."], "values": {"mean_charges_e": {"Ca": 1.64, "As": 2.8, "O": -1.32, "Se": -1.48}, "mean_basin_volumes_Å3": {"Ca": 12.4, "As": 7.5, "O": 15.2, "Se": 40.3}}, "structure": {"cell": {"a": 9.757, "c": 6.983}, "sites": [["Ca", "2d", "1/3", "2/3", 0.0012], ["Ca", "2d", "1/3", "2/3", 0.4845], ["Ca", "6g", 0.019, 0.2628, 0.2588], ["As", "6g", 0.025, 0.3995, 0.7513], ["O", "6g", 0.0712, 0.2932, 0.5997], ["O", "6g", 0.1005, 0.402, 0.9683], ["O", "6g", 0.1158, 0.5932, 0.6871], ["O", "6g", 0.1742, 0.688, 0.252], ["Se", "1a", 0, 0, 0]], "relaxed_in": "r²SCAN", "starting_structure": "a guess, made by putting other elements into another crystal's structure, and relaxing or resizing it with learned potentials"}, "ground_state": {"method": "r²SCAN", "program": "our DFT code", "energy_above_hull_meV_per_atom": 0, "magnetic_order": "none"}, "run_times": {"this_property": ["Our DFT code, r²SCAN single point with Bader charges (41 atoms, 72 k-points): 22 s on 16 vCPUs (AMD EPYC)."]}}